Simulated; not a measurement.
{"series": "Adsorption of the chlorosilanes on Mo(110), with half a layer of O in threefold hollows (2×1)", "what_changes": "the number of Cl", "about": "These values are gathered from the members' own records, and the series may have further members that aren't given here. A pair of members is compared in the methods that have both. The methods disagree on it if two put it in opposite orders, each by more than any stated margin, and it's otherwise too close to tell if one is within that margin. Signs are counted likewise. A percentage is null where the mean size is within the margin. Agreement between methods doesn't show that they're right.", "quantities": [{"quantity": "adsorption energy, in eV", "methods_and_checks": ["Plane-wave PAW DFT, with one adsorbate in a periodic slab's cell. A learned potential proposed the poses, r²SCAN+rVV10 relaxed the best, and the other functionals took its lowest structure, which they relaxed again on metals and left as it was elsewhere, so another form may be lower in them. Each value is for the lowest structure found in which the adsorbate stays whole, counted from the clean slab and the free adsorbate, and is negative for binding. A member that reacted in every start, or in effect in its lowest structure, is missing. Reactions weren't searched for and no barrier was calculated, so a member with no remark on a lower product may be only metastable too. Members can also differ in their cell, as each one's coverage shows, and unlike surfaces in their slab's thickness and in how fully they're ended."], "members": [{"member": "SiH4", "note": "0.9 per nm²; H bonded to the surface's Mo at 1.98 Å; the search also met a lower product of a reaction, at -1.34 eV in r²SCAN+rVV10; its class is unchecked against measurements", "r²SCAN+rVV10": -0.43, "rev-vdW-DF2": -0.38, "vdW-DF2": -0.25, "RPBE": -0.02}, {"member": "SiH2Cl2", "note": "0.9 per nm²; no bond to the surface; the search also met a lower product of a reaction, at -1.93 eV in r²SCAN+rVV10; its class is unchecked against measurements", "r²SCAN+rVV10": -0.57, "rev-vdW-DF2": -0.46, "vdW-DF2": -0.43}, {"member": "SiHCl3", "note": "0.9 per nm²; no bond to the surface; the search also met a lower product of a reaction, at -2.03 eV in r²SCAN+rVV10; its class is unchecked against measurements", "r²SCAN+rVV10": -0.56, "rev-vdW-DF2": -0.45, "vdW-DF2": -0.43}, {"member": "SiCl4", "note": "0.9 per nm²; no bond to the surface; the search also met a lower product of a reaction, at -2.07 eV in r²SCAN+rVV10; its class is unchecked against measurements", "r²SCAN+rVV10": -0.55, "rev-vdW-DF2": -0.44, "vdW-DF2": -0.43}], "agreement": {"margin": 0.05, "all methods": {"on_each_member's_sign": {"agree": 3, "disagree": 0, "too_close_to_tell": 1}, "on_each_pair's_order": {"agree": 3, "disagree": 0, "too_close_to_tell": 3}}, "rev-vdW-DF2 against r²SCAN+rVV10": {"on_each_member's_sign": {"agree": 4, "disagree": 0}, "on_each_pair's_order": {"agree": 3, "disagree": 0, "too_close_to_tell": 3}, "mean_difference": 0.095, "mean_absolute_difference_as_percent_of_the_mean_size": 18.0, "mean_absolute_difference_in_changes_between_members_as_percent_of_their_mean_size": 41.9}, "vdW-DF2 against r²SCAN+rVV10": {"on_each_member's_sign": {"agree": 4, "disagree": 0}, "on_each_pair's_order": {"agree": 3, "disagree": 0, "too_close_to_tell": 3}, "mean_difference": 0.143, "mean_absolute_difference_as_percent_of_the_mean_size": 27.0, "mean_absolute_difference_in_changes_between_members_as_percent_of_their_mean_size": 44.2}}}]}